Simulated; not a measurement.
{"property": "cleavage", "host": "GaN", "host_structure": "wurtzite", "plane": "(1 0 -1 0)", "series": ["The cleavage of wurtzite GaN", "The cleavage of wurtzite crystals on (1 0 -1 0)"], "definition": "The work of separation is the energy to part the crystal at a cut, per unit area, and so is the sum of the two new faces' energies. The rigid one moves the two sides apart with no atom relaxed, and the traction is its slope with the opening. The cut is the one with the lowest relaxed work that was found in the plane's own cell, and the lowest work also counts any wider cell that was searched. Griffith's toughness is the stress intensity at which a sharp mode-I crack on this plane releases the lowest work, by anisotropic elasticity in plane strain. It is given as a range over the directions of the crack's front. It leaves out lattice trapping and plastic flow, so a ductile metal's real toughness is far higher. The z axis is the plane's normal, so a slab's upper face is (1 0 -1 0).", "method": "r²SCAN in VASP 6.6.1 (a patched build), on 28 atoms that are 19.3 Å thick, in a cell of 3.19 × 5.19 Å, with about 12.5 Å of vacuum once they're apart. The learned potential PET-MAD ranked 12 cuts of the plane's own cell, and searched the lowest for other forms, in 84 relaxations from shakes and bursts of heat. It searched 3 doubled cells likewise, for reconstructions and stepped cuts, in 3368 more. r²SCAN then relaxed the starts that are listed, and every value and structure here is DFT's. No atom was added or removed, and a reconstruction of a longer period would be missed. Forms in which N or O pairs as in a molecule were left out, where there was any other. Proposed forms in which a layer peels off were left out, since in a metastable crystal they begin another phase. So were clean faces on which the search's heat or hard shakes had put an atom on another element's site, or sunk one metal below another, which takes diffusion. The slab's middle, with 8 of its atoms, was held as in the crystal. The rest was relaxed on 32 k-points, and the energy is on 72 k-points, with Gaussian smearing of 0.1 eV and, where its faces differ, a dipole correction. A relaxation had that only if the slab has a gap and its two vacuum levels differ by over 1 eV. The closed cell has the same points in the plane, and its cut was opened by lengthening its third vector, with fewer points along that as it opens. All values are from plane waves to 600 eV and the PAW datasets Ga_h and N_GW_new. Stresses were corrected for the basis's Pulay stress. Moments, parallel on each face, were tried on the atoms that lose bonds, in the rigid cut and in any low slab with a gap under 0.6 eV. A magnetic state is given if it's over 4 meV lower, so where moments are just setting in, a traction can be too high by a few per cent of the peak. PBEsol and r²SCAN+rVV10 repeated the key energies, and the traction at r²SCAN's peak, as single points on its structures, strained to their own lattices, but for r²SCAN+rVV10, which is on r²SCAN's. HSE06 repeated the relaxed work on the unstrained structures and 15 k-points, with r²SCAN's change to the finer mesh added. The other functionals had the starting moments of r²SCAN's magnetic states, and tried no others. Bader's charges are from critic2. Neighbours are listed out to 2.38 Å, or to 1.22 times the nearest one's distance if that is more, and gaps are those on the k-mesh. There is no spin–orbit coupling, zero-point motion or temperature.", "known_errors": "On the cases calculated so far, the main method missed its check against published measurements, most of them taken from abstracts or at second hand: Griffith's toughness was off by 31% (0.18 MPa√m) at the median of 37 measured planes of brittle crystals, and too low in 25, and the order was right in 92% of the pairs whose measurements differ by over 30%. The plane of lowest toughness was one that is seen to cleave most readily in 36 of 47 crystals. In a sample of planes, a finer k-mesh or a thicker slab moved the work by under 1%, but by 3% where a face reconstructs deeply. Single points in a second code, our DFT code, on the same structures gave most works within 2%, and all within about 4%. With dispersion a slab still attracts its images: twice the vacuum raised such functionals' works by up to 0.013 J/m², which is 3% of a layered crystal's. A harder search of the wider cells was then added wherever a wider form competes, except in metallic elements, but such a plane may have a still lower one. The traction is that of the cut of the lowest rigid work, and on the learned potential another cut's peak is over 10% lower in 4% of planes.", "rigid_work_of_separation_J_per_m2": {"r2SCAN": 4.78, "PBEsol": 4.57, "r2SCAN+rVV10": 5.2}, "relaxed_work_of_separation_J_per_m2": {"r2SCAN": 3.71, "PBEsol": 3.55, "r2SCAN+rVV10": 4.13, "HSE06": 3.57}, "agreement_on_the_lowest_work": "The methods span 0.58 J/m², or 16% of their mean size.", "peak_traction_GPa": {"r2SCAN": 37.7, "PBEsol": 36.1, "r2SCAN+rVV10": 38.9}, "agreement_on_the_traction": "The methods span 2.8 GPa, or 7% of their mean size.", "opening_at_the_peak_r2SCAN_ang": 0.45, "Griffith_toughness_r2SCAN_MPa_sqrt_m": [1.06, 1.07], "stiffness_along_the_normal_r2SCAN_GPa": 361, "cut": {"bonds_broken_in_the_cell": "2 Ga–N of 1.95 Å", "outermost_atoms": "1 Ga + 1 N on both faces", "gap_between_its_atomic_planes_ang": 1.84, "bonds_broken_per_nm2": 12.1, "rigid_work_per_broken_bond_r2SCAN_eV": 2.47}, "perfect_crystal_r2SCAN": {"space_group": "P6_3mc (186)", "conventional_cell_to_which_the_indices_refer": {"a_ang": 3.187, "c_ang": 5.192, "gamma": 120.0}, "gap_eV": 2.31, "atoms": [{"element": "Ga", "neighbours_ang": "4 N at 1.950", "bader_charge_e": 1.63}, {"element": "N", "neighbours_ang": "4 Ga at 1.950", "bader_charge_e": -1.63}]}, "rigid_opening_r2SCAN": {"columns": ["opening_ang", "energy_J_per_m2", "traction_GPa", "gap_eV"], "rows": ["0 | 0.0 | 0.03 | 2.31", "0.15 | 0.203 | 24.3 | 2.25", "0.3 | 0.659 | 35.0 | 2.16", "0.45 | 1.203 | 37.7 | 2.06", "0.6 | 1.756 | 35.9 | 1.93", "0.8 | 2.431 | 31.5 | 1.75", "1.05 | 3.123 | 24.1 | 1.53", "1.4 | 3.795 | 15.0 | 1.26", "1.9 | 4.318 | 7.18 | 1.03", "2.6 | 4.616 | 2.39 | 0.91", "3.6 | 4.742 | 0.64 | 0.89", "apart | 4.783 | – | 0.94"]}, "starts_on_the_coarser_mesh_r2SCAN": [{"start": "the rigid cut", "work_J_per_m2": 3.71, "ended": "as the one given"}, {"start": "a shake of the best", "work_J_per_m2": 3.71}], "relaxed_slab_r2SCAN": {"slab_gap_eV": 2.03, "ionisation_energy_of_the_highest_filled_level_which_may_be_a_surface_state_eV": 5.87, "outermost_atoms_of_either_face": [{"element": "N", "depth_ang": 0.0, "moved_outwards_ang": -0.03, "moved_sideways_ang": 0.01, "neighbours_ang": "1 Ga at 1.812, 2 Ga at 1.887", "bader_charge_e": -1.55}, {"element": "Ga", "depth_ang": 0.25, "moved_outwards_ang": -0.28, "moved_sideways_ang": 0.17, "neighbours_ang": "1 N at 1.812, 2 N at 1.901", "bader_charge_e": 1.51}, {"element": "Ga", "depth_ang": 0.8, "moved_outwards_ang": 0.09, "moved_sideways_ang": 0.01, "neighbours_ang": "2 N at 1.887, 1 N at 1.954, 1 N at 2.031", "bader_charge_e": 1.64}, {"element": "N", "depth_ang": 0.88, "moved_outwards_ang": 0.01, "moved_sideways_ang": 0.01, "neighbours_ang": "2 Ga at 1.901, 1 Ga at 1.954, 1 Ga at 2.021", "bader_charge_e": -1.59}], "structure": {"cell_ang": [[3.187, 0.0, 0.0], [0.0, 5.192, 0.0], [0.0, 0.0, 30.0]], "atoms_ang": ["Ga 0.000 -0.170 6.529", "N 0.000 -1.965 6.281", "Ga 1.594 -2.587 7.078", "N 1.594 -4.540 7.160", "Ga 1.594 -0.033 9.061", "N 1.594 -1.974 9.014", "Ga 3.187 -2.594 9.917", "N 3.187 -4.557 9.934", "Ga 3.187 -0.008 11.781", "N 3.187 -1.962 11.773", "Ga 4.781 -2.597 12.691", "N 4.781 -4.552 12.691", "Ga 4.781 -0.001 14.531", "N 4.781 -1.956 14.531", "Ga 6.375 -2.597 15.451", "N 6.375 -4.552 15.451", "Ga 6.375 -0.001 17.291", "N 6.375 -1.956 17.291", "Ga 7.968 -2.604 18.201", "N 7.968 -4.558 18.209", "Ga 7.968 0.002 20.066", "N 7.968 -1.961 20.049", "Ga 9.562 -2.628 20.921", "N 9.562 -4.570 20.969", "Ga 9.562 0.009 22.905", "N 9.562 -1.944 22.822", "Ga 11.156 -2.766 23.453", "N 11.156 -4.561 23.701"]}}, "run_times": ["r²SCAN relaxation of the crystal, in VASP (4 atoms): 266 s on 16 vCPUs (AMD EPYC).", "a search of cuts and their faces on the learned potential PET-MAD (28 atoms): 260 s on 16 vCPUs (AMD EPYC).", "r²SCAN relaxation of a slab, in VASP (28 atoms): 2,074 s on 16 vCPUs (AMD EPYC).", "r²SCAN relaxation of a slab, from a shake, in VASP (28 atoms): 4,127 s on 16 vCPUs (Intel Xeon).", "r²SCAN single point of the closed cell, in VASP, 2 runs (28 atoms): 154 to 681 s each on 16 vCPUs (AMD EPYC, Intel Xeon).", "r²SCAN single point of a slab, in VASP, 3 runs (28 atoms): 616 to 2,527 s each on 16 vCPUs (AMD EPYC).", "r²SCAN single point of a partly opened cut, in VASP, 10 runs (28 atoms): 715 to 1,835 s each on 16 vCPUs (AMD EPYC, Intel Xeon).", "PBEsol relaxation of the crystal, in VASP (4 atoms): 34 s on 16 vCPUs (AMD EPYC).", "PBEsol single point of the closed cell, in VASP (28 atoms): 480 s on 16 vCPUs (AMD EPYC).", "PBEsol single point of a slab, in VASP, 2 runs (28 atoms): 480 to 522 s each on 16 vCPUs (AMD EPYC).", "PBEsol single point of a partly opened cut, in VASP (28 atoms): 490 s on 16 vCPUs (AMD EPYC).", "r²SCAN+rVV10 single point of the closed cell, in VASP (28 atoms): 1,513 s on 16 vCPUs (AMD EPYC).", "r²SCAN+rVV10 single point of a slab, in VASP, 2 runs (28 atoms): 1,149 to 1,248 s each on 16 vCPUs (AMD EPYC).", "r²SCAN+rVV10 single point of a partly opened cut, in VASP (28 atoms): 941 s on 16 vCPUs (AMD EPYC).", "HSE06 single point of the closed cell, in VASP (28 atoms): 3,775 s on 32 vCPUs (AMD EPYC).", "HSE06 single point of a slab, in VASP (28 atoms): 3,974 s on 32 vCPUs (AMD EPYC).", "a search of faces in a wider cell on the learned potential PET-MAD, 6 runs (56 atoms): 1,111 to 5,180 s each on 16 vCPUs (AMD EPYC).", "r²SCAN phonons and stiffness of the unstrained crystal, in VASP (32 atoms): 2,977 s on 32 vCPUs (AMD EPYC)."]}